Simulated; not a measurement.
{"film": "amorphous InGaZnO₄", "defect": "one H in an oxygen vacancy", "series": "Single H atoms in oxygen vacancies in amorphous InGaZnO₄, from site to site", "method": "Plane-wave PAW DFT in our DFT code, at the one k-point (¼, ¼, ¼) and at the film's own fixed lattice. r²SCAN found the structures, with the middle of a smooth cutoff at 330 eV in the searches and then at 540 eV. HSE06, DD-PBE0 and HISS are single points at those structures, at 510 eV. DD-PBE0 has 1/ε∞ = 0.276 of exact exchange, by the film's calculated ε∞, and HISS is a double range-separated hybrid. An even number of electrons was relaxed without spin, and then tested for a lower magnetic state in r²SCAN, but in the hybrids only at saddles with a narrow gap. \"HSE06, relaxed\" is no single point, but has each structure converged again in HSE06. At each charge DFT relaxed starting structures about the site, and for a full shell that stayed there a learned potential proposed more. The lowest form at the site was taken, which needn't be the lowest in the cell. Where hops were searched, it then settled, step by step, into any lower minimum that it reaches with its electrons kept, either over less than 0.2 eV or, if that minimum is no hop away, by a way no higher than its lowest hop. Values are for the settled form unless they say otherwise. Only forms with the H on metal were searched, and a hydroxyl beside trapped electrons may lie lower. Further electrons count as the defect's if a metal within 4.2 Å of the H has a good share of them, so their trap may be a new bond beside it. Some starts at −1 moved metals or an O by 1 to 3 Å to make room for one, and how fast such a form arises is unknown. The learned potential followed up only the first round of those starts, and only where that gave a new or lower form. A hop moves an O or H by over 1.5 Å to another site, or changes what an H is bonded to. It keeps any trapped electrons at every minimum and saddle on its way, and in r²SCAN has a barrier back of at least 0.15 eV. Its barrier is r²SCAN's highest saddle over the start, with no zero-point energy or correction for images. Where it has several, those within 0.1 eV of that one were tested too, and some lower ones, as where its prefactor is large. Its rate adds the waiting time over any of them that lengthens the wait by a quarter or more in some method. An untested one may still be the slowest. A rate is along that one way, and counts no time in any minimum but the start. A hop's end may fall further. A single hop may be undone, so these aren't the activation energies of diffusion. Climbing-image nudged elastic bands (NEBs) ran towards the likeliest neighbouring minima. A saddle was sought at each hump, and any that converged was relaxed down both sides, until saddles, or NEBs with no hump, joined the two ends, or a few rounds had run. The lowest hops found are given, with each sort of end in turn. Rates are from harmonic transition-state theory with quantum modes and no thermal expansion, times Skodje and Truhlar's tunnelling factor for a parabolic barrier. A prefactor is one saddle's rate divided by exp(−barrier/kT), so it includes the zero-point energy, which the barrier leaves out. Every method's rate has r²SCAN's prefactor, in which any other mode within 15 cm⁻¹ of zero counts as 15. The modes are the whole cell's, at the lower cutoff. Structures and charges are r²SCAN's. In, Ga and Zn count as bonded to O within 2.65, 2.35 and 2.5 Å, and to H within 2.45, 2.2 and 2.25. A bond to O is broken or made if it passes that by 0.15 Å on both sides. Coordinates are in Å from the O, the vacant site, the H or the middle of two H.", "film's_making": "The film is modelled by 8 cubic, periodic and stoichiometric cells of 168 atoms, with no surface and no hydrogen of their own. A learned potential cooled each from a melt, at 10 K/ps from 1,900 to 700 K, at no pressure. r²SCAN relaxed the cells to zero pressure, though a cube keeps a shear stress of about 1 GPa, and aged them: it put a vacancy (neutral, and +2) or a proton at each O, or a hydride beside each metal atom, relaxed, undid that and relaxed again, and kept any form that was over 0.04 eV lower with no O–O or metal–metal bond. A wider search can still find lower ones. A sputtered or ALD film isn't made so, and its structure may differ.", "known_errors": "At 34 sites r²SCAN's search was repeated with twice the effort and another seed. Of their 50 lowest barriers, 37 stayed within 0.05 eV. The rest moved by a median of 24%, and three several-fold, mostly as the defect began in another form. At the full cutoff and with opposite finite differences, 12 hops' r²SCAN prefactors moved by 0.08 of a decade (root mean square; 20%), but the harmonic approximation itself wasn't tested. Converged again in cells eight times as large, in r²SCAN at the lower cutoff, 61 barriers moved by 0.10 eV (root mean square; 12% of their mean), and most where the defect rearranges the film widely. Nine more had saddles whose filled level lay over r²SCAN's conduction edge or within 0.3 eV of it, and at least four of those ionised. Even with their electrons kept at the defect, the nine fell by 25% on average (17% in HSE06 at those structures), and two by over 75%. At the same structures, 31 r²SCAN barriers differed in VASP by 0.05 eV (root mean square; 6%). Against the RPA at the same structures, 36 barriers of defects with H were on average 12% lower in r²SCAN, and 7 to 8% in HSE06 and DD-PBE0, while HISS's scattered by 12%. For 24 of bare vacancies, the root mean square difference was 5% in HSE06 and DD-PBE0, 10% in r²SCAN and 14% in HISS.", "lab_check": "We found no measured barrier or rate that is known to be this defect's, so these values are unchecked. Models of films' anneals and transistors' drift that were built on like calculations have missed their tests against measurements.", "cell": {"atoms": "In24 Ga24 Zn24 O96", "side_Å": 12.85, "film's_density_g/cm³": 5.84}, "site": "cell 7, site 140 (In2Ga), an O that was chosen at random, apart from its cell's others", "charges": [{"charge": "+1", "start": {"vacant_O_site_in_the_perfect_film": {"its_metals_(and_how_many_O_each_has)": "Ga at 1.82 Å (4 O), In at 2.10 Å (4 O), In at 2.11 Å (6 O)", "Bader_charge_e": -1.29, "electron's_potential_energy_over_the_mean_at_O_eV": 0.31}, "hydrogen_is": "H on metal", "hydrogen": [{"nearest_O_Å": 2.58, "its_metals": "Ga at 1.62 Å (3 O), In at 2.21 Å (5 O)", "Bader_charge_e": -0.42}]}, "search": "36 relaxations at neighbouring places, 25 NEBs and 38 saddles", "hops": [{"hop": "from H on metal to a hydroxyl", "saddles_on_the_way": 1, "H_moves_Å": [2.32], "film's_change": {"furthest_move": "O by 0.30 Å"}, "saddle": {"its_unstable_mode_moves_most": "H", "hydrogen": [{"nearest_O_Å": 1.44, "next_O_Å": 2.56, "between_those_O_Å": 2.74, "nearest_O's_metals": "In at 2.14 Å (5 O), In at 2.22 Å (5 O), In at 2.26 Å (6 O)", "its_metals": "Ga at 1.79 Å (3 O)", "Bader_charge_e": 0.07}], "atoms_within_3.5_Å_of_the_moving_H_xyz": "H 0.00 0.00 0.00; O -0.03 1.08 -0.95; Ga 0.63 -1.20 1.17; O 0.42 1.96 1.60; In -2.17 1.19 -0.87; O 1.96 -1.95 0.07; O 1.78 -0.32 2.39; Ga 2.24 1.36 1.57; In 0.32 3.13 -0.06; O -2.36 -0.47 -2.10; In 1.10 1.28 -2.86; Ga -1.02 -1.52 -2.78; O 0.57 -0.69 -3.24; O -2.99 1.19 1.06", "imaginary_wavenumber_cm⁻¹": 1277}, "end": {"hydrogen_is": "a hydroxyl", "hydrogen": [{"nearest_O_Å": 0.97, "next_O_Å": 2.64, "between_those_O_Å": 2.73, "nearest_O's_metals": "In at 2.23 Å (5 O), In at 2.25 Å (5 O), In at 2.33 Å (6 O)", "Bader_charge_e": 0.57}], "trapped_electrons": {"of_the_highest_filled_level": "Ga with 3 O has 24% (and gains 0.72 e), In with 5 O has 15% (and gains 0.42 e)", "closest_of_those_metals": "Ga–In at 2.71 Å, against 3.09 in the perfect film"}}, "end_over_the_start_eV": {"r²SCAN": 0.09, "HSE06": 0.1, "DD-PBE0": 0.14, "HISS": 0.27, "HSE06, relaxed": 0.09}, "barrier_eV": {"r²SCAN": 1.2, "HSE06": 1.33, "DD-PBE0": 1.39, "HISS": 1.59, "HSE06, relaxed": 1.32}, "barrier's_range_across_methods": {"eV": 0.39, "percent_of_their_mean": 28}, "zero-point_change_eV": -0.09, "rates": {"100 °C": {"prefactor_THz": 530.0, "log10_of_the_rate_per_second": {"r²SCAN": -1.5, "HSE06": -3.2, "DD-PBE0": -4.0, "HISS": -6.8, "HSE06, relaxed": -3.1}, "range_in_decades": 5.3, "H's_rate_over_D's": 4.2}, "250 °C": {"prefactor_THz": 150.0, "log10_of_the_rate_per_second": {"r²SCAN": 2.6, "HSE06": 1.4, "DD-PBE0": 0.8, "HISS": -1.2, "HSE06, relaxed": 1.5}, "range_in_decades": 3.7, "H's_rate_over_D's": 2.3}, "400 °C": {"prefactor_THz": 94.0, "log10_of_the_rate_per_second": {"r²SCAN": 5.0, "HSE06": 4.0, "DD-PBE0": 3.6, "HISS": 2.1, "HSE06, relaxed": 4.1}, "range_in_decades": 2.9, "H's_rate_over_D's": 1.9}}}, {"hop": "from H on metal to a hydroxyl", "saddles_on_the_way": 1, "H_moves_Å": [2.2], "film's_change": {"furthest_move": "In by 0.29 Å"}, "saddle": {"its_unstable_mode_moves_most": "H", "hydrogen": [{"nearest_O_Å": 1.397, "next_O_Å": 2.51, "between_those_O_Å": 2.79, "nearest_O's_metals": "Ga at 1.99 Å (5 O), In at 2.14 Å (5 O), In at 2.17 Å (6 O)", "its_metals": "Ga at 1.78 Å (3 O)", "Bader_charge_e": 0.11}], "atoms_within_3.5_Å_of_the_moving_H_xyz": "H 0.00 0.00 0.00; O 0.48 1.30 0.19; Ga 0.77 -1.61 0.06; O 2.12 -0.76 1.11; Ga 2.43 0.94 0.24; O 0.06 0.98 -2.51; O -2.85 0.86 -0.32; In 0.19 2.20 2.11; In 0.44 2.76 -1.42; In -2.01 0.87 -2.26; O 1.98 -2.23 -1.23; O 0.11 -3.14 1.11; In -2.08 -2.52 0.80; O -1.83 2.05 2.03", "imaginary_wavenumber_cm⁻¹": 1330}, "end": {"hydrogen_is": "a hydroxyl", "hydrogen": [{"nearest_O_Å": 0.973, "next_O_Å": 2.6, "between_those_O_Å": 3.33, "nearest_O's_metals": "Ga at 2.08 Å (5 O), In at 2.17 Å (6 O), In at 2.17 Å (5 O)", "Bader_charge_e": 0.6}], "trapped_electrons": {"of_the_highest_filled_level": "Ga with 3 O has 24% (and gains 0.73 e), In with 5 O has 14% (and gains 0.41 e)", "closest_of_those_metals": "Ga–In at 2.71 Å, against 3.09 in the perfect film"}}, "end_over_the_start_eV": {"r²SCAN": 0.28, "HSE06": 0.3, "DD-PBE0": 0.34, "HISS": 0.49, "HSE06, relaxed": 0.3}, "barrier_eV": {"r²SCAN": 1.22, "HSE06": 1.35, "DD-PBE0": 1.41, "HISS": 1.67, "HSE06, relaxed": 1.35}, "barrier's_range_across_methods": {"eV": 0.45, "percent_of_their_mean": 32}, "zero-point_change_eV": -0.1, "rates": {"100 °C": {"prefactor_THz": 580.0, "log10_of_the_rate_per_second": {"r²SCAN": -1.7, "HSE06": -3.5, "DD-PBE0": -4.3, "HISS": -7.7, "HSE06, relaxed": -3.5}, "range_in_decades": 6.1, "H's_rate_over_D's": 4.4}, "250 °C": {"prefactor_THz": 140.0, "log10_of_the_rate_per_second": {"r²SCAN": 2.4, "HSE06": 1.2, "DD-PBE0": 0.6, "HISS": -1.9, "HSE06, relaxed": 1.1}, "range_in_decades": 4.3, "H's_rate_over_D's": 2.3}, "400 °C": {"prefactor_THz": 86.0, "log10_of_the_rate_per_second": {"r²SCAN": 4.8, "HSE06": 3.8, "DD-PBE0": 3.4, "HISS": 1.5, "HSE06, relaxed": 3.8}, "range_in_decades": 3.4, "H's_rate_over_D's": 1.8}}}, {"hop": "H moves among the metals", "saddles_on_the_way": 2, "H_moves_Å": [2.82], "film's_change": {"furthest_move": "O by 2.51 Å", "move_over_0.5_Å": "2 O and 1 In", "bonds_broken": "2 In–O, 2 Ga–O and 1 Zn–O", "bonds_made": "1 In–O and 1 Ga–O"}, "saddle": {"its_unstable_mode_moves_most": "O", "hydrogen": [{"nearest_O_Å": 2.269, "its_metals": "Ga at 1.57 Å (3 O)", "Bader_charge_e": -0.39}], "moving_O's_metals": "Ga at 1.76 Å (3 O), Zn at 2.04 Å (5 O), In at 2.22 Å (5 O)", "atoms_within_3.5_Å_of_the_moving_O_xyz": "O 0.00 0.00 0.00; Ga 1.26 0.72 -0.99; Zn -0.32 0.14 2.01; In -2.17 0.01 -0.46; H -0.38 -1.40 -1.75; Ga 0.46 -2.38 -0.85; O -2.04 0.90 1.39; O 1.64 -1.30 2.09; O 2.21 1.97 -0.16; O -2.36 -1.98 0.06; O 2.07 0.29 -2.52; O 1.08 1.22 3.00", "imaginary_wavenumber_cm⁻¹": 106}, "end": {"hydrogen_is": "H on metal", "hydrogen": [{"nearest_O_Å": 2.558, "its_metals": "Ga at 1.64 Å (3 O), Ga at 1.92 Å (4 O)", "Bader_charge_e": -0.47}]}, "end_over_the_start_eV": {"r²SCAN": 0.52, "HSE06": 0.43, "DD-PBE0": 0.41, "HISS": 0.26, "HSE06, relaxed": 0.42}, "barrier_eV": {"r²SCAN": 2.63, "HSE06": 2.57, "DD-PBE0": 2.55, "HISS": 2.5, "HSE06, relaxed": 2.56}, "barrier's_range_across_methods": {"eV": 0.13, "percent_of_their_mean": 5}, "zero-point_change_eV": 0.08, "other_saddles_that_slow_it": [{"over_r²SCAN's_highest_eV": {"r²SCAN": -0.05, "HSE06": -0.02, "DD-PBE0": -0.02, "HISS": 0.03}, "imaginary_wavenumber_cm⁻¹": 111, "zero-point_change_eV": 0.03, "prefactor_THz": {"100 °C": 1.6, "250 °C": 2.0, "400 °C": 2.1}}], "rates": {"100 °C": {"prefactor_THz": 1.0, "log10_of_the_rate_per_second": {"r²SCAN": -23.5, "HSE06": -22.8, "DD-PBE0": -22.5, "HISS": -22.2, "HSE06, relaxed": -22.6}, "range_in_decades": 1.3, "H's_rate_over_D's": 0.9}, "250 °C": {"prefactor_THz": 1.9, "log10_of_the_rate_per_second": {"r²SCAN": -13.2, "HSE06": -12.6, "DD-PBE0": -12.5, "HISS": -12.3, "HSE06, relaxed": -12.5}, "range_in_decades": 0.9, "H's_rate_over_D's": 1.0}, "400 °C": {"prefactor_THz": 2.4, "log10_of_the_rate_per_second": {"r²SCAN": -7.5, "HSE06": -7.1, "DD-PBE0": -7.0, "HISS": -6.8, "HSE06, relaxed": -7.0}, "range_in_decades": 0.7, "H's_rate_over_D's": 1.0}}, "notes": ["Its rates, and H's over D's (in r²SCAN), count the other saddle given too, while the barrier and the prefactor beside them are those of r²SCAN's highest alone. A height over it is from single points at both saddles, as the search left them, with spin tested only at a narrow gap. Relaxed HSE06 takes HSE06's."]}]}], "note_on_the_runs": "A run of rough relaxations has up to four, with the time of all and the steps of the longest.", "run_times": ["rough r²SCAN relaxations of a search, in our DFT code, 9 runs (168 atoms): 303 to 530 s each on 8 vCPUs (AMD EPYC).", "rough r²SCAN bands, with their saddles and descents, in our DFT code, 25 runs (168 atoms): 212 to 2,068 s each on 8 vCPUs (AMD EPYC, Intel Xeon).", "r²SCAN saddle search and single point, in our DFT code, 3 runs (168 atoms): 225 to 319 s each on 8 vCPUs (AMD EPYC).", "single points in HSE06, DD-PBE0, HISS, with the search for lower states, in our DFT code, 6 runs (168 atoms): 37 to 51 s each on one H200.", "HSE06 saddle search and single point, in our DFT code, 3 runs (168 atoms): 33 to 36 s each on one H200.", "r²SCAN relaxation and single point, in our DFT code, 3 runs (168 atoms): 193 to 270 s each on 8 vCPUs (AMD EPYC).", "HSE06 relaxation and single point, in our DFT code, 3 runs (168 atoms): 21 to 23 s each on one H200.", "the whole cell's rough r²SCAN force constants, by finite differences, in our DFT code, 4 runs (168 atoms): 155 to 162 s each on one H200.", "the whole cell's rough r²SCAN force constants, by finite differences, in our DFT code (168 atoms): 179 s on one H100.", "single points in r²SCAN, HSE06, DD-PBE0, HISS, with the search for lower states, in our DFT code, 2 runs (168 atoms): 39 to 46 s each on one H100."]}